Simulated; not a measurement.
{"material": "R-3m KSmS₂(10-14) on F-43m GaSb(110)", "family": "junctions of semiconductors and insulators", "design": {"substrate": "GaSb", "film": "KSmS2", "fit": 1}, "method": "One abrupt interface between two stoichiometric slabs in vacuum, at 0 K, with the film strained to the substrate. Indices are on the axes of each space group's standard setting. Each crystal was relaxed beforehand in r²SCAN+rVV10 in VASP. The learned potential PET-MAD ranked its faces and endings, and with D3 chose the arrangement, and but for magnetic metals and some other magnets set the film's thinning and inner displacements and each slab's far face, which DFT holds as they are. r²SCAN+rVV10 in our DFT code (PAW, 480 eV, dipole correction) relaxed up to 6 Å on each side of the interface, and the same atoms of each slab alone, for up to three pairs of endings. The values are those of the pair with the highest work of separation less the cost of its two cuts, which is the potential's less what the bare slabs gain in DFT. Band edges are those of the unstrained bulk crystals in HSE06, plus any spin–orbit shift from r²SCAN in VASP, lined up by the atoms' potentials in each slab's middle, and followed to the interface along any field there.", "check_against_measurements": {"summary": "The valence offsets were compared with published measurements on 103 pairs, whatever face was measured, and the conduction offsets on 40, many of them derived from measured gaps. They were 0.91 and 0.93 eV off (root mean square). Half of the valence offsets were within 0.38 eV, but 19 missed by over 1 eV, and the worst by 3.9 eV. Sorted afterwards, those with a face that is said to be made neutral by a partly filled plane, or with a warning of a field, did no better than predicting no change, and those with a gap of over 6 eV were about 1.2 eV off. The work and the dipole are unchecked. About a fifth of the library was added after this comparison: most of its magnets, ordered alloys and semimetals, every crystal of over 24 atoms, and those with Pr, Nd or a noble gas.", "properties": {"valence offset": {"bar": "missed, with a mean error in a change of 0.92 eV, against a bar of 0.35 and 1.76 for predicting no change", "least_change_taken_as_resolved": "0.95 eV"}, "conduction offset": {"bar": "missed, with a mean error in a change of 0.70 eV, against a bar of 0.35 and 1.42 for predicting no change", "least_change_taken_as_resolved": "0.95 eV"}}}, "known_limit": "Where our DFT code holds a lanthanide's 4f shell in the core, it uses pslibrary's PAW files with an added f projector. That projector was set by agreement with VASP, so a repeat in VASP isn't wholly independent. Our DFT code often warns that a k-mesh, which is shifted off Γ, lacks the crystal's symmetry. For 107 bulk crystals with that warning, the HSE06 gaps were within 0.1 eV of VASP's. Its effect on the slabs is untested.", "warnings": ["The 4f electrons of Sm are held in the core, as for a trivalent atom, by pslibrary's PAW files with an added f projector that was set by agreement with VASP.", "Nothing tests how far the two crystals would react in time, or whether this interface could be grown. Other faces, endings or oxygen contents can give very different values."], "substrate": {"formula": "GaSb", "space_group": "F-43m", "lattice_lengths_A": [6.11, 6.11, 6.11], "face": "(110)", "cells_in_the_ending": 1, "outer_planes_before_relaxing": "GaSb, GaSb at 2.2 Å", "on_the_relaxed_bare_face": "each element's outermost atom lies at a depth of 0.0 Å for Sb and 0.8 Å for Ga", "hse06_gap_eV": 0.61, "r2scan_rvv10_gap_without_spin_orbit_coupling_eV": 0.49, "spin_orbit_coupling_included": true, "bare_ionisation_energy_eV": 4.56, "bare_electron_affinity_eV": 3.95}, "film": {"formula": "KSmS2", "space_group": "R-3m", "lattice_lengths_A": [4.114, 4.114, 21.859], "face": "(10-14)", "cells_in_the_ending": 1, "outer_planes_before_relaxing": "KSmS, S at 0.3 Å, KSmS at 3.1 Å", "on_the_relaxed_bare_face": "each element's outermost atom lies at a depth of 0.0 Å for S, 0.0 Å for K and 0.4 Å for Sm", "note": "The lattice lengths are the unstrained crystal's, and the bare levels the strained film's.", "hse06_gap_eV": 3.09, "r2scan_rvv10_gap_without_spin_orbit_coupling_eV": 2.55, "spin_orbit_coupling_included": true, "bare_ionisation_energy_eV": 5.32, "bare_electron_affinity_eV": 2.23}, "fit": "3 cells of KSmS₂(10-14) on 4 of GaSb(110), with [20-2-1] along [1-10], in 105.6 Å² and 172 atoms; the film is strained by −0.7% and −1.0% in the plane and +0.6% along its normal", "values": {"valence_offset_eV": -1.95, "conduction_offset_eV": 0.53, "work_of_separation_J_per_m2": 0.39, "shortest_distance_across_A": 2.46, "interface_dipole_eV": -1.19, "alignment": "straddling (type I), with the lower conduction edge in GaSb and the higher valence edge in GaSb"}, "standard_errors": {}, "definitions": {"valence_offset_eV": "The film's valence edge less the substrate's.", "conduction_offset_eV": "The film's conduction edge less the substrate's.", "work_of_separation_J_per_m2": "The energy to part the interface into two relaxed slabs, with the film still strained.", "shortest_distance_across_A": "The shortest distance between an atom of the substrate and one of the film.", "interface_dipole_eV": "How far joining raises the film's levels against the substrate's, from where a common vacuum level puts them."}, "search": ["the learned potential PET-MAD, with D3's dispersion, relaxed 32 placings, and has a work of separation of 0.38 J/m² for this one", "GaSb ends, before relaxing and in one cell of its face, in GaSb, GaSb at 2.2 Å", "KSmS₂ ends, before relaxing and in one cell of its face, in KSmS, S at 0.3 Å, KSmS at 3.1 Å", "the potential has no spin, and was given Y in place of Sm"], "other_endings": [], "bonding": "shortest distance across 2.46 Å (S–Ga, the film's atom first); contacts within 1.17 times their covalent radii and 0.7 Å of both atoms' shortest: S–Ga 1.9 per nm² at 2.46–2.51 Å, Sm–Sb 1.9 per nm² at 3.20–3.21 Å, K–Sb 2.8 per nm² at 3.27–3.85 Å", "structure": {"cell_A": [[8.64, 0.0, 0.0], [0.0, 12.219, 0.0], [0.0, 0.0, 56.0]], "symbols": "Ga Sb Ga Sb Ga Sb Ga Sb Ga Sb Ga Sb Ga Sb Ga Sb Ga Sb Ga Sb Ga Sb Ga Sb Ga Sb Ga Sb Ga Sb Ga Sb Ga Sb Ga Sb Ga Sb Ga Sb Ga Sb Ga Sb Ga Sb Ga Sb Ga Sb Ga Sb Ga Sb Ga Sb Ga Sb Ga Sb Ga Sb Ga Sb Ga Sb Ga Sb Ga Sb Ga Sb Ga Sb Ga Sb Ga Sb Ga Sb Ga Sb Ga Sb Ga Sb Ga Sb S K Sm S S K Sm S S K Sm S S K Sm S S K Sm S S K Sm S S K Sm S S K Sm S S K Sm S S K Sm S S K Sm S S K Sm S S K Sm S S K Sm S S K Sm S S K Sm S S K Sm S S K Sm S S K Sm S S K Sm S S K Sm S", "substrate_atoms": 88, "positions_from_the_learned_potential_A": [[4.31, 0.46, 7.34], [2.15, 1.74, 6.56], [2.16, 3.03, 8.9], [4.32, 4.57, 9.02], [0.0, 0.01, 11.17], [2.16, 1.55, 11.13], [2.16, 3.05, 13.31], [0.0, 4.58, 13.31], [0.0, 0.0, 15.47], [2.16, 1.53, 15.47], [2.16, 3.05, 17.63], [0.0, 4.58, 17.63], [0.0, 0.0, 19.79], [2.16, 1.53, 19.79], [2.16, 3.05, 21.95], [0.0, 4.58, 21.95], [0.0, 12.22, 24.13], [2.13, 1.56, 24.11], [2.05, 3.0, 26.35], [8.63, 4.67, 26.52], [0.01, 12.13, 28.54], [2.12, 1.6, 28.58], [4.31, 6.57, 7.34], [2.15, 7.85, 6.56], [2.16, 9.14, 8.9], [4.32, 10.68, 9.02], [0.0, 6.12, 11.17], [2.16, 7.66, 11.13], [2.16, 9.16, 13.31], [0.0, 10.69, 13.31], [0.0, 6.11, 15.47], [2.16, 7.64, 15.47], [2.16, 9.16, 17.63], [0.0, 10.69, 17.63], [0.0, 6.11, 19.79], [2.16, 7.64, 19.79], [2.16, 9.16, 21.95], [0.0, 10.69, 21.95], [8.63, 6.04, 24.2], [2.15, 7.57, 24.06], [2.13, 9.13, 26.16], [0.02, 10.69, 26.29], [8.62, 6.6, 28.58], [2.25, 7.91, 28.46], [8.63, 0.46, 7.34], [6.47, 1.74, 6.56], [6.48, 3.03, 8.9], [0.0, 4.57, 9.02], [4.32, 0.01, 11.17], [6.48, 1.55, 11.13], [6.48, 3.05, 13.31], [4.32, 4.58, 13.31], [4.32, 0.0, 15.47], [6.48, 1.53, 15.47], [6.48, 3.05, 17.63], [4.32, 4.58, 17.63], [4.32, 0.0, 19.79], [6.48, 1.53, 19.79], [6.48, 3.05, 21.95], [4.32, 4.58, 21.95], [4.32, 0.07, 24.06], [6.5, 1.56, 24.13], [6.57, 3.02, 26.36], [4.31, 4.45, 26.26], [4.27, 0.31, 27.89], [6.48, 1.51, 28.54], [8.63, 6.57, 7.34], [6.47, 7.85, 6.56], [6.48, 9.14, 8.9], [0.0, 10.68, 9.02], [4.32, 6.12, 11.17], [6.48, 7.66, 11.13], [6.48, 9.16, 13.31], [4.32, 10.69, 13.31], [4.32, 6.11, 15.47], [6.48, 7.64, 15.47], [6.48, 9.16, 17.63], [4.32, 10.69, 17.63], [4.32, 6.11, 19.79], [6.48, 7.64, 19.79], [6.48, 9.16, 21.95], [4.32, 10.69, 21.95], [4.32, 6.07, 24.13], [6.49, 7.6, 24.08], [6.5, 9.21, 26.15], [4.3, 10.65, 26.11], [4.3, 6.49, 27.84], [6.36, 7.93, 28.41], [2.18, 2.61, 49.44], [8.31, 0.58, 49.42], [3.9, 0.58, 49.06], [5.82, 2.61, 49.08], [4.02, 4.65, 46.42], [1.55, 2.62, 46.35], [5.93, 2.61, 46.34], [7.77, 0.58, 46.16], [5.91, 2.57, 43.56], [3.47, 0.61, 43.4], [7.79, 0.6, 43.4], [1.02, 2.71, 43.25], [7.85, 4.61, 40.56], [5.4, 2.64, 40.4], [1.08, 2.64, 40.4], [2.95, 0.67, 40.25], [1.14, 2.57, 37.56], [7.33, 0.61, 37.4], [3.01, 0.6, 37.4], [4.89, 2.71, 37.24], [3.02, 4.71, 34.65], [0.58, 2.68, 34.52], [4.86, 2.67, 34.51], [6.77, 0.62, 34.31], [4.84, 2.7, 31.82], [2.42, 0.62, 31.64], [6.75, 4.6, 31.73], [8.57, 2.69, 31.56], [2.18, 6.69, 49.44], [8.31, 4.65, 49.42], [3.9, 4.65, 49.06], [5.82, 6.69, 49.08], [4.02, 8.72, 46.42], [1.55, 6.69, 46.35], [5.93, 6.68, 46.34], [7.77, 4.65, 46.16], [5.91, 6.65, 43.56], [3.47, 4.68, 43.4], [7.79, 4.68, 43.4], [1.02, 6.78, 43.25], [7.85, 8.68, 40.56], [5.4, 6.72, 40.4], [1.08, 6.71, 40.4], [2.95, 4.75, 40.25], [1.14, 6.65, 37.56], [7.33, 4.68, 37.4], [3.01, 4.68, 37.4], [4.89, 6.78, 37.24], [3.02, 8.79, 34.65], [0.61, 6.7, 34.37], [4.88, 6.74, 34.46], [6.76, 4.73, 34.37], [4.89, 6.7, 31.75], [2.44, 4.6, 31.06], [6.66, 8.77, 31.45], [8.53, 6.58, 31.07], [2.18, 10.76, 49.44], [8.31, 8.72, 49.42], [3.9, 8.72, 49.06], [5.82, 10.76, 49.08], [4.02, 0.57, 46.42], [1.55, 10.77, 46.35], [5.93, 10.76, 46.34], [7.77, 8.73, 46.16], [5.91, 10.72, 43.56], [3.47, 8.75, 43.4], [7.79, 8.75, 43.4], [1.02, 10.86, 43.25], [7.85, 0.54, 40.56], [5.4, 10.79, 40.4], [1.08, 10.79, 40.4], [2.95, 8.82, 40.25], [1.14, 10.72, 37.56], [7.33, 8.75, 37.4], [3.01, 8.75, 37.4], [4.89, 10.86, 37.24], [3.02, 0.61, 34.67], [0.58, 10.83, 34.45], [4.92, 10.81, 34.46], [6.82, 8.78, 34.18], [4.9, 10.84, 31.72], [2.44, 8.87, 31.57], [6.73, 0.75, 31.59], [8.49, 10.93, 30.72]], "relaxed_positions_A": [[4.31, 0.46, 7.34], [2.15, 1.74, 6.56], [2.16, 3.03, 8.9], [4.32, 4.57, 9.02], [0.0, 0.01, 11.17], [2.16, 1.55, 11.13], [2.16, 3.05, 13.31], [0.0, 4.58, 13.31], [0.0, 0.0, 15.47], [2.16, 1.53, 15.47], [2.16, 3.05, 17.63], [0.0, 4.58, 17.63], [0.0, 0.0, 19.79], [2.16, 1.53, 19.79], [2.16, 3.05, 21.95], [0.0, 4.58, 21.95], [0.0, 12.21, 24.13], [2.13, 1.55, 24.11], [2.06, 2.99, 26.33], [8.66, 4.68, 26.52], [0.01, 12.18, 28.53], [2.12, 1.64, 28.58], [4.31, 6.57, 7.34], [2.15, 7.85, 6.56], [2.16, 9.14, 8.9], [4.32, 10.68, 9.02], [0.0, 6.12, 11.17], [2.16, 7.66, 11.13], [2.16, 9.16, 13.31], [0.0, 10.69, 13.31], [0.0, 6.11, 15.47], [2.16, 7.64, 15.47], [2.16, 9.16, 17.63], [0.0, 10.69, 17.63], [0.0, 6.11, 19.79], [2.16, 7.64, 19.79], [2.16, 9.16, 21.95], [0.0, 10.69, 21.95], [8.64, 6.04, 24.19], [2.15, 7.58, 24.06], [2.15, 9.15, 26.15], [0.03, 10.7, 26.3], [8.64, 6.63, 28.54], [2.27, 7.94, 28.47], [8.63, 0.46, 7.34], [6.47, 1.74, 6.56], [6.48, 3.03, 8.9], [0.0, 4.57, 9.02], [4.32, 0.01, 11.17], [6.48, 1.55, 11.13], [6.48, 3.05, 13.31], [4.32, 4.58, 13.31], [4.32, 0.0, 15.47], [6.48, 1.53, 15.47], [6.48, 3.05, 17.63], [4.32, 4.58, 17.63], [4.32, 0.0, 19.79], [6.48, 1.53, 19.79], [6.48, 3.05, 21.95], [4.32, 4.58, 21.95], [4.32, 0.07, 24.06], [6.51, 1.56, 24.12], [6.59, 3.04, 26.33], [4.31, 4.43, 26.24], [4.28, 0.34, 27.9], [6.49, 1.57, 28.53], [8.63, 6.57, 7.34], [6.47, 7.85, 6.56], [6.48, 9.14, 8.9], [0.0, 10.68, 9.02], [4.32, 6.12, 11.17], [6.48, 7.66, 11.13], [6.48, 9.16, 13.31], [4.32, 10.69, 13.31], [4.32, 6.11, 15.47], [6.48, 7.64, 15.47], [6.48, 9.16, 17.63], [4.32, 10.69, 17.63], [4.32, 6.11, 19.79], [6.48, 7.64, 19.79], [6.48, 9.16, 21.95], [4.32, 10.69, 21.95], [4.32, 6.08, 24.12], [6.49, 7.6, 24.08], [6.51, 9.22, 26.14], [4.31, 10.66, 26.13], [4.28, 6.47, 27.83], [6.35, 7.91, 28.4], [2.11, 2.61, 49.58], [8.25, 0.58, 49.55], [3.84, 0.58, 49.2], [5.75, 2.62, 49.22], [3.95, 4.65, 46.56], [1.48, 2.62, 46.49], [5.86, 2.61, 46.48], [7.7, 0.58, 46.3], [5.85, 2.58, 43.7], [3.4, 0.61, 43.54], [7.72, 0.61, 43.54], [0.95, 2.71, 43.39], [7.78, 4.61, 40.7], [5.33, 2.64, 40.54], [1.01, 2.64, 40.54], [2.88, 0.67, 40.38], [1.07, 2.58, 37.7], [7.26, 0.61, 37.54], [2.95, 0.61, 37.54], [4.82, 2.71, 37.38], [2.96, 4.71, 34.73], [0.56, 2.68, 34.61], [4.83, 2.67, 34.58], [6.79, 0.62, 34.4], [4.81, 2.69, 31.85], [2.42, 0.61, 31.67], [6.77, 4.61, 31.71], [8.65, 2.68, 31.63], [2.11, 6.69, 49.58], [8.25, 4.65, 49.55], [3.84, 4.65, 49.2], [5.75, 6.69, 49.22], [3.95, 8.72, 46.56], [1.48, 6.69, 46.49], [5.86, 6.69, 46.48], [7.7, 4.65, 46.3], [5.85, 6.65, 43.7], [3.4, 4.68, 43.54], [7.72, 4.68, 43.54], [0.95, 6.78, 43.39], [7.78, 8.69, 40.7], [5.33, 6.72, 40.54], [1.01, 6.71, 40.54], [2.88, 4.75, 40.38], [1.07, 6.65, 37.7], [7.26, 4.68, 37.54], [2.95, 4.68, 37.54], [4.82, 6.78, 37.38], [2.94, 8.79, 34.72], [0.59, 6.69, 34.44], [4.84, 6.74, 34.52], [6.78, 4.73, 34.42], [4.86, 6.71, 31.75], [2.46, 4.59, 31.03], [6.69, 8.79, 31.46], [8.61, 6.61, 31.05], [2.11, 10.76, 49.58], [8.25, 8.72, 49.55], [3.84, 8.72, 49.2], [5.75, 10.76, 49.22], [3.95, 0.58, 46.56], [1.48, 10.77, 46.49], [5.86, 10.76, 46.48], [7.7, 8.73, 46.3], [5.85, 10.72, 43.7], [3.4, 8.75, 43.54], [7.72, 8.75, 43.54], [0.95, 10.86, 43.39], [7.78, 0.54, 40.7], [5.33, 10.79, 40.54], [1.01, 10.79, 40.54], [2.88, 8.82, 40.38], [1.07, 10.72, 37.7], [7.26, 8.75, 37.54], [2.95, 8.75, 37.54], [4.82, 10.86, 37.38], [2.95, 0.6, 34.74], [0.56, 10.83, 34.57], [4.88, 10.81, 34.54], [6.84, 8.77, 34.25], [4.87, 10.84, 31.75], [2.43, 8.86, 31.61], [6.76, 0.74, 31.61], [8.54, 10.93, 30.64]], "largest_force_eV_per_A": 0.025}, "run_times": ["structure search with the learned potential PET-MAD and D3 (172 atoms): 215 s on 16 vCPUs (AMD EPYC).", "r²SCAN+rVV10 potentials and edges of a bulk crystal in our DFT code, 2 runs (2 to 4 atoms): 4 to 5 s each on 16 vCPUs (AMD EPYC).", "HSE06 band edges of a bulk crystal in our DFT code (2 atoms): 8 s on 16 vCPUs (AMD EPYC).", "HSE06 band edges of a bulk crystal in our DFT code (4 atoms): 26 s on 16 vCPUs (Intel Xeon).", "r²SCAN+rVV10 relaxation of a slab in our DFT code, 3 runs (84 to 172 atoms): 45 to 1,305 s each on 16 vCPUs (AMD EPYC, Intel Xeon).", "r²SCAN+rVV10 single point of a slab in our DFT code, 3 runs (84 to 172 atoms): 59 to 429 s each on 16 vCPUs (AMD EPYC, Intel Xeon)."]}